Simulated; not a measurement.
{"material": "Fm-3m Pd(100) on F-43m BN(110)", "family": "metals on semiconductors and insulators", "design": {"substrate": "BN F-43m", "film": "Pd", "fit": 1}, "method": "One abrupt interface between two stoichiometric slabs in vacuum, at 0 K, with the film strained to the substrate. Indices are on the axes of each space group's standard setting. Each crystal was relaxed beforehand in r²SCAN+rVV10 in VASP. The learned potential PET-MAD ranked its faces and endings, and with D3 chose the arrangement, and but for magnetic metals and some other magnets set the film's thinning and inner displacements and each slab's far face, which DFT holds as they are. r²SCAN+rVV10 in our DFT code (PAW, 480 eV, dipole correction) relaxed up to 6 Å on each side of the interface, and the same atoms of each slab alone, for up to three pairs of endings. The values are those of the pair with the highest work of separation less the cost of its two cuts, which is the potential's less what the bare slabs gain in DFT. Band edges are those of the unstrained bulk crystals in HSE06, plus any spin–orbit shift from r²SCAN in VASP, lined up by the atoms' potentials in each slab's middle, and followed to the interface along any field there.", "check_against_measurements": {"summary": "The barriers were compared with published measurements on 249 pairs, whatever face was measured and with a pair's two barriers related by its measured gap, and were 0.45 eV off for electrons and 0.53 for holes (root mean square), with the largest misses on wide gaps. Their differences between two substrates under one metal beat predicting none, though for electrons only narrowly without the gaps of over 5 eV, but those between two metals on one substrate didn't: they were 0.44 eV off against 0.38, though 70% of those measured at 0.2 eV or more had the right sign. The works were compared with those of 62 pairs, mostly from liquid drops on ceramics or glass and then raised by 28% (the median by which the solid metals' calculated surface energies exceed their liquids' measured surface tensions), and were 0.76 J/m² too high on average, most of all on nitrides, SiC and diamond, and their differences were worse than predicting none (1.04 against 0.54 J/m²). The dipole is unchecked. Where two metals' barriers were calculated to differ by 0.65 eV or more, the measured difference was typically a third of that, so a ranking of metals is the calculation's, and may not hold in real contacts. The 25 electron barriers that were calculated at 0.6 eV or less, with 1.5 eV or more for holes, were 0.5 eV too low on average. About a fifth of the library was added after this comparison: most of its magnets, ordered alloys and semimetals, every crystal of over 24 atoms, and those with Pr, Nd or a noble gas. Eleven electron barriers with those metals, seven of them Cr's, were then 0.77 eV off, or 0.43 without Cr on BN, which was 2.2 eV too low. Three more were stopped unfinished.", "properties": {"electron barrier": {"bar": "missed, with an error in a change of substrate of 0.63 eV, against a bar of 0.40 and 1.31 for predicting no change", "least_change_taken_as_resolved": "0.65 eV"}, "hole barrier": {"bar": "missed, with an error in a change of substrate of 0.80 eV, against a bar of 0.40 and 1.71 for predicting no change", "least_change_taken_as_resolved": "0.8 eV"}}, "failed": {"a barrier's change between two metals on one substrate": "an error of 0.44 eV, against a bar of 0.40 and 0.38 for predicting no change", "work of separation": "an error in a change of 1.04 J/m², against a bar of 0.45 and 0.54 for predicting no change"}}, "known_limit": "Against measurements of liquid metals on crystals with a gap, this method's works of separation did worse than predicting no change. They are those of ideal, clean faces, and can be many times the measured ones, above all on diamond, SiC and nitrides. Our DFT code often warns that a k-mesh, which is shifted off Γ, lacks the crystal's symmetry. For 107 bulk crystals with that warning, the HSE06 gaps were within 0.1 eV of VASP's. Its effect on the slabs is untested.", "warnings": ["Nothing tests how far the two crystals would react in time, or whether this interface could be grown. Other faces, endings or oxygen contents can give very different values."], "substrate": {"formula": "BN", "space_group": "F-43m", "lattice_lengths_A": [3.611, 3.611, 3.611], "face": "(110)", "cells_in_the_ending": 1, "outer_planes_before_relaxing": "BN, BN at 1.3 Å, BN at 2.6 Å", "on_the_relaxed_bare_face": "each element's outermost atom lies at a depth of 0.0 Å for N and 0.2 Å for B", "hse06_gap_eV": 5.79, "r2scan_rvv10_gap_without_spin_orbit_coupling_eV": 4.96, "spin_orbit_coupling_included": false, "bare_ionisation_energy_eV": 7.93, "bare_electron_affinity_eV": 2.14}, "film": {"formula": "Pd", "space_group": "Fm-3m", "lattice_lengths_A": [3.897, 3.897, 3.897], "face": "(100)", "cells_in_the_ending": 1, "outer_planes_before_relaxing": "Pd, Pd at 1.9 Å", "note": "The lattice lengths are the unstrained crystal's, and the bare levels the strained film's.", "bare_work_function_eV": 5.18}, "fit": "6 cells of Pd(100) on 5 of BN(110), with [01-3] along [1-11], in 46.1 Å² and 146 atoms; the film is strained by +3.6% and −2.3% in the plane and −0.5% along its normal", "values": {"electron_barrier_eV": 3.19, "hole_barrier_eV": 2.6, "work_of_separation_J_per_m2": 1.89, "shortest_distance_across_A": 2.09, "interface_dipole_eV": -0.15}, "standard_errors": {}, "definitions": {"electron_barrier_eV": "The substrate's conduction edge less the Fermi level.", "hole_barrier_eV": "The Fermi level less the substrate's valence edge.", "work_of_separation_J_per_m2": "The energy to part the interface into two relaxed slabs, with the film still strained.", "shortest_distance_across_A": "The shortest distance between an atom of the substrate and one of the film.", "interface_dipole_eV": "How far joining raises the film's levels against the substrate's, from where a common vacuum level puts them."}, "search": ["the learned potential PET-MAD, with D3's dispersion, relaxed 32 placings, and has a work of separation of 1.89 J/m² for this one", "BN ends, before relaxing and in one cell of its face, in BN, BN at 1.3 Å, BN at 2.6 Å"], "other_endings": [], "bonding": "shortest distance across 2.09 Å (Pd–N, the film's atom first); contacts within 1.17 times their covalent radii and 0.7 Å of both atoms' shortest: Pd–N 13.0 per nm² at 2.09–2.42 Å, Pd–B 13.0 per nm² at 2.14–2.55 Å", "structure": {"cell_A": [[-5.106, 3.611, 0.0], [-2.553, -7.221, 0.0], [0.0, 0.0, 38.4]], "symbols": "B N B N B N B N B N B N B N B N B N B N B N B N B N B N B N B N B N B N B N B N B N B N B N B N B N B N B N B N B N B N B N B N B N B N B N B N B N B N B N B N B N B N B N B N B N B N B N B N B N B N B N B N B N B N B N Pd Pd Pd Pd Pd Pd Pd Pd Pd Pd Pd Pd Pd Pd Pd Pd Pd Pd Pd Pd Pd Pd Pd Pd Pd Pd Pd Pd Pd Pd Pd Pd Pd Pd Pd Pd", "substrate_atoms": 110, "positions_from_the_learned_potential_A": [[-5.11, -0.19, 7.29], [-3.83, -0.85, 7.07], [-3.83, -1.81, 8.29], [-5.11, -2.69, 8.31], [-5.11, -3.61, 9.64], [-3.83, -0.9, 9.62], [-3.83, -1.81, 10.89], [-5.11, -2.71, 10.89], [-5.11, -0.0, 12.16], [-3.83, -0.9, 12.16], [-3.83, -1.81, 13.44], [-5.11, -2.71, 13.44], [-5.11, -3.61, 14.72], [-3.83, -0.9, 14.72], [-3.83, -1.81, 15.99], [-5.11, -2.71, 15.99], [-5.11, -3.61, 17.26], [-3.83, -0.91, 17.27], [-3.83, -1.83, 18.55], [-5.12, -2.69, 18.56], [-5.15, -3.7, 19.75], [-3.8, -0.85, 19.75], [-5.11, 3.42, 7.29], [-6.38, -4.46, 7.07], [-3.83, 1.8, 8.29], [-5.11, 0.92, 8.31], [-5.11, -0.0, 9.64], [-3.83, 2.71, 9.62], [-3.83, 1.81, 10.89], [-5.11, 0.9, 10.89], [-5.11, 3.61, 12.16], [-3.83, 2.71, 12.16], [-3.83, 1.81, 13.44], [-5.11, 0.9, 13.44], [-5.11, -0.0, 14.72], [-3.83, 2.71, 14.72], [-3.83, 1.81, 15.99], [-5.11, 0.9, 15.99], [-5.11, -0.0, 17.25], [-6.38, -4.51, 17.26], [-3.84, 1.8, 18.53], [-5.11, 0.91, 18.54], [-5.08, -0.05, 19.74], [-3.86, 2.7, 19.76], [-2.55, -0.19, 7.29], [-1.28, -0.85, 7.07], [-1.28, -1.81, 8.29], [-2.55, -2.69, 8.31], [-2.55, -3.61, 9.64], [-1.28, -0.9, 9.62], [-1.28, -1.81, 10.89], [-2.55, -2.71, 10.89], [-2.55, -0.0, 12.16], [-1.28, -0.9, 12.16], [-1.28, -1.81, 13.44], [-2.55, -2.71, 13.44], [-2.55, -3.61, 14.72], [-1.28, -0.9, 14.72], [-1.28, -1.81, 15.99], [-2.55, -2.71, 15.99], [-2.55, -3.61, 17.25], [-1.28, -0.9, 17.26], [-1.27, -1.83, 18.55], [-2.55, -2.71, 18.56], [-2.54, -3.73, 19.71], [-1.29, -0.84, 19.73], [-5.11, -3.8, 7.29], [-3.83, -4.46, 7.07], [-3.83, -5.42, 8.29], [-2.55, 0.92, 8.31], [-2.55, -0.0, 9.64], [-3.83, -4.51, 9.62], [-3.83, -5.42, 10.89], [-2.55, 0.9, 10.89], [-5.11, -3.61, 12.16], [-3.83, -4.51, 12.16], [-3.83, -5.42, 13.44], [-2.55, 0.9, 13.44], [-2.55, -0.0, 14.72], [-3.83, -4.51, 14.72], [-3.83, -5.42, 15.99], [-2.55, 0.9, 15.99], [-2.55, -0.01, 17.24], [-3.83, -4.51, 17.27], [-3.83, -5.41, 18.56], [-2.55, 0.94, 18.55], [-2.54, -0.14, 19.58], [-3.85, -4.45, 19.78], [-2.55, -3.8, 7.29], [-6.38, -0.85, 7.07], [-6.38, -1.81, 8.29], [-2.55, -6.3, 8.31], [-5.11, 3.61, 9.64], [-6.38, -0.9, 9.62], [-6.38, -1.81, 10.89], [-2.55, -6.32, 10.89], [-2.55, -3.61, 12.16], [-6.38, -0.9, 12.16], [-6.38, -1.81, 13.44], [-2.55, -6.32, 13.44], [-5.11, 3.61, 14.72], [-6.38, -0.9, 14.72], [-6.38, -1.81, 15.99], [-2.55, -6.32, 15.99], [-2.55, -7.22, 17.25], [-6.38, -0.9, 17.27], [-6.37, -1.8, 18.56], [-2.55, -6.29, 18.56], [-5.11, 3.49, 19.66], [-6.34, -0.87, 19.81], [-2.57, 0.63, 31.33], [-0.65, 0.02, 29.42], [-2.57, 0.63, 27.5], [-0.65, 0.02, 25.58], [-2.59, 0.64, 23.67], [-0.65, 0.03, 21.74], [-3.85, -2.99, 31.33], [-1.93, -3.59, 29.42], [-3.84, -2.98, 27.5], [-1.93, -3.59, 25.57], [-3.85, -2.98, 23.69], [-1.95, -3.52, 21.78], [-5.12, -0.58, 31.33], [-3.21, -1.18, 29.42], [-5.12, -0.58, 27.5], [-3.21, -1.17, 25.59], [-5.13, -0.54, 23.63], [-3.31, -1.23, 21.75], [-1.29, -1.78, 31.33], [-4.48, 1.23, 29.42], [-1.29, -1.78, 27.5], [-4.48, 1.24, 25.58], [-1.3, -1.76, 23.67], [-4.47, 1.21, 21.52], [-6.4, -4.19, 31.33], [-4.48, -4.79, 29.42], [-6.4, -4.19, 27.5], [-4.48, -4.79, 25.59], [-6.36, -4.2, 23.62], [-4.4, -4.84, 21.78], [-2.57, -5.39, 31.33], [-5.76, -2.38, 29.42], [-2.57, -5.39, 27.5], [-5.75, -2.37, 25.58], [-2.53, -5.44, 23.66], [-5.76, -2.46, 21.55]], "relaxed_positions_A": [[-5.11, -0.19, 7.29], [-3.83, -0.85, 7.07], [-3.83, -1.81, 8.29], [-5.11, -2.69, 8.31], [-5.11, -3.61, 9.64], [-3.83, -0.9, 9.62], [-3.83, -1.81, 10.89], [-5.11, -2.71, 10.89], [-5.11, 0.0, 12.16], [-3.83, -0.9, 12.16], [-3.83, -1.81, 13.44], [-5.11, -2.71, 13.44], [-5.11, -3.61, 14.72], [-3.83, -0.9, 14.72], [-3.83, -1.81, 15.99], [-5.11, -2.71, 15.99], [-5.11, -3.61, 17.27], [-3.83, -0.91, 17.27], [-3.83, -1.84, 18.57], [-5.11, -2.7, 18.56], [-5.15, -3.69, 19.77], [-3.81, -0.85, 19.76], [-5.11, 3.42, 7.29], [-6.38, -4.46, 7.07], [-3.83, 1.8, 8.29], [-5.11, 0.92, 8.31], [-5.11, -0.0, 9.64], [-3.83, 2.71, 9.62], [-3.83, 1.81, 10.89], [-5.11, 0.9, 10.89], [-5.11, 3.61, 12.16], [-3.83, 2.71, 12.16], [-3.83, 1.81, 13.44], [-5.11, 0.9, 13.44], [-5.11, 0.0, 14.72], [-3.83, 2.71, 14.72], [-3.83, 1.81, 15.99], [-5.11, 0.9, 15.99], [-5.11, -0.01, 17.27], [-6.38, -4.51, 17.26], [-3.84, 1.8, 18.54], [-5.1, 0.91, 18.54], [-5.08, -0.05, 19.76], [-3.87, 2.69, 19.76], [-2.55, -0.19, 7.29], [-1.28, -0.85, 7.07], [-1.28, -1.81, 8.29], [-2.55, -2.69, 8.31], [-2.55, -3.61, 9.64], [-1.28, -0.9, 9.62], [-1.28, -1.81, 10.89], [-2.55, -2.71, 10.89], [-2.55, 0.0, 12.16], [-1.28, -0.9, 12.16], [-1.28, -1.81, 13.44], [-2.55, -2.71, 13.44], [-2.55, -3.61, 14.72], [-1.28, -0.9, 14.72], [-1.28, -1.81, 15.99], [-2.55, -2.71, 15.99], [-2.55, -3.62, 17.27], [-1.28, -0.91, 17.27], [-1.27, -1.84, 18.57], [-2.55, -2.71, 18.57], [-2.55, -3.73, 19.74], [-1.29, -0.84, 19.76], [-5.11, -3.8, 7.29], [-3.83, -4.46, 7.07], [-3.83, -5.42, 8.29], [-2.55, 0.92, 8.31], [-2.55, -0.0, 9.64], [-3.83, -4.51, 9.62], [-3.83, -5.42, 10.89], [-2.55, 0.9, 10.89], [-5.11, -3.61, 12.16], [-3.83, -4.51, 12.16], [-3.83, -5.42, 13.44], [-2.55, 0.9, 13.44], [-2.55, 0.0, 14.72], [-3.83, -4.51, 14.72], [-3.83, -5.42, 15.99], [-2.55, 0.9, 15.99], [-2.55, -0.01, 17.25], [-3.83, -4.52, 17.28], [-3.84, -5.42, 18.58], [-2.56, 0.92, 18.55], [-2.54, -0.13, 19.6], [-3.85, -4.46, 19.79], [-2.55, -3.8, 7.29], [-6.38, -0.85, 7.07], [-6.38, -1.81, 8.29], [-2.55, -6.3, 8.31], [-5.11, 3.61, 9.64], [-6.38, -0.9, 9.62], [-6.38, -1.81, 10.89], [-2.55, -6.32, 10.89], [-2.55, -3.61, 12.16], [-6.38, -0.9, 12.16], [-6.38, -1.81, 13.44], [-2.55, -6.32, 13.44], [-5.11, 3.61, 14.72], [-6.38, -0.9, 14.72], [-6.38, -1.81, 15.99], [-2.55, -6.32, 15.99], [-2.55, -7.22, 17.27], [-6.38, -0.9, 17.27], [-6.37, -1.81, 18.57], [-2.55, -6.29, 18.57], [-5.11, 3.5, 19.69], [-6.35, -0.87, 19.82], [-2.58, 0.63, 31.35], [-0.66, 0.03, 29.44], [-2.57, 0.63, 27.53], [-0.66, 0.03, 25.61], [-2.59, 0.64, 23.69], [-0.66, 0.04, 21.74], [-3.85, -2.98, 31.35], [-1.94, -3.58, 29.44], [-3.85, -2.98, 27.53], [-1.93, -3.59, 25.6], [-3.86, -2.98, 23.71], [-1.94, -3.52, 21.78], [-5.13, -0.57, 31.35], [-3.21, -1.18, 29.44], [-5.13, -0.57, 27.53], [-3.22, -1.17, 25.62], [-5.12, -0.54, 23.65], [-3.32, -1.24, 21.76], [-1.3, -1.78, 31.35], [-4.49, 1.23, 29.44], [-1.3, -1.77, 27.53], [-4.49, 1.24, 25.61], [-1.32, -1.76, 23.69], [-4.49, 1.22, 21.52], [-6.41, -4.18, 31.35], [-4.49, -4.79, 29.44], [-6.4, -4.18, 27.53], [-4.48, -4.79, 25.62], [-6.38, -4.2, 23.64], [-4.43, -4.85, 21.78], [-2.58, -5.39, 31.35], [-5.77, -2.38, 29.44], [-2.57, -5.38, 27.53], [-5.76, -2.37, 25.6], [-2.54, -5.43, 23.68], [-5.76, -2.45, 21.55]], "largest_force_eV_per_A": 0.199}, "run_times": ["structure search with the learned potential PET-MAD and D3 (146 atoms): 597 s on 16 vCPUs (AMD EPYC).", "r²SCAN+rVV10 potentials and edges of a bulk crystal in our DFT code (2 atoms): 5 s on 16 vCPUs (AMD EPYC).", "HSE06 band edges of a bulk crystal in our DFT code (2 atoms): 6 s on 16 vCPUs (AMD EPYC).", "r²SCAN+rVV10 relaxation of a slab in our DFT code, 3 runs (36 to 146 atoms): 19 to 316 s each on 16 vCPUs (AMD EPYC, Intel Xeon).", "r²SCAN+rVV10 single point of a slab in our DFT code, 3 runs (36 to 146 atoms): 49 to 182 s each on 16 vCPUs (AMD EPYC, Intel Xeon)."]}